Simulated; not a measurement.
{"material": "P4₂/nmc ZrO₂(100) on Fddd Sc₂S₃(001)", "family": "junctions of semiconductors and insulators", "design": {"substrate": "Sc2S3", "film": "ZrO2 P4_2/nmc", "fit": 1}, "method": "One abrupt interface between two stoichiometric slabs in vacuum, at 0 K, with the film strained to the substrate. Indices are on the axes of each space group's standard setting. Each crystal was relaxed beforehand in r²SCAN+rVV10 in VASP. The learned potential PET-MAD ranked its faces and endings, and with D3 chose the arrangement, and but for magnetic metals and some other magnets set the film's thinning and inner displacements and each slab's far face, which DFT holds as they are. r²SCAN+rVV10 in our DFT code (PAW, 480 eV, dipole correction) relaxed up to 6 Å on each side of the interface, and the same atoms of each slab alone, for up to three pairs of endings. The values are those of the pair with the highest work of separation less the cost of its two cuts, which is the potential's less what the bare slabs gain in DFT. Band edges are those of the unstrained bulk crystals in HSE06, plus any spin–orbit shift from r²SCAN in VASP, lined up by the atoms' potentials in each slab's middle, and followed to the interface along any field there.", "check_against_measurements": {"summary": "The valence offsets were compared with published measurements on 103 pairs, whatever face was measured, and the conduction offsets on 40, many of them derived from measured gaps. They were 0.91 and 0.93 eV off (root mean square). Half of the valence offsets were within 0.38 eV, but 19 missed by over 1 eV, and the worst by 3.9 eV. Sorted afterwards, those with a face that is said to be made neutral by a partly filled plane, or with a warning of a field, did no better than predicting no change, and those with a gap of over 6 eV were about 1.2 eV off. The work and the dipole are unchecked. About a fifth of the library was added after this comparison: most of its magnets, ordered alloys and semimetals, every crystal of over 24 atoms, and those with Pr, Nd or a noble gas.", "properties": {"valence offset": {"bar": "missed, with a mean error in a change of 0.92 eV, against a bar of 0.35 and 1.76 for predicting no change", "least_change_taken_as_resolved": "0.95 eV"}, "conduction offset": {"bar": "missed, with a mean error in a change of 0.70 eV, against a bar of 0.35 and 1.42 for predicting no change", "least_change_taken_as_resolved": "0.95 eV"}}}, "known_limit": "Our DFT code often warns that a k-mesh, which is shifted off Γ, lacks the crystal's symmetry. For 107 bulk crystals with that warning, the HSE06 gaps were within 0.1 eV of VASP's. Its effect on the slabs is untested.", "warnings": ["Nothing tests how far the two crystals would react in time, or whether this interface could be grown. Other faces, endings or oxygen contents can give very different values."], "substrate": {"formula": "Sc2S3", "space_group": "Fddd", "lattice_lengths_A": [7.385, 10.382, 22.053], "face": "(001)", "cells_in_the_ending": 1, "outer_planes_before_relaxing": "ScS₂, Sc₂S₂ at 1.8 Å", "on_the_relaxed_bare_face": "each element's outermost atom lies at a depth of 0.0 Å for S and 0.3 Å for Sc", "hse06_gap_eV": 1.93, "r2scan_rvv10_gap_without_spin_orbit_coupling_eV": 1.31, "spin_orbit_coupling_included": false, "bare_ionisation_energy_eV": 6.01, "bare_electron_affinity_eV": 4.08}, "film": {"formula": "ZrO2", "space_group": "P4_2/nmc", "lattice_lengths_A": [3.596, 3.596, 5.201], "face": "(100)", "cells_in_the_ending": 1, "outer_planes_before_relaxing": "ZrO₂, ZrO₂ at 1.8 Å", "on_the_relaxed_bare_face": "each element's outermost atom lies at a depth of 0.0 Å for O and 0.3 Å for Zr", "note": "The lattice lengths are the unstrained crystal's, and the bare levels the strained film's.", "hse06_gap_eV": 5.69, "r2scan_rvv10_gap_without_spin_orbit_coupling_eV": 4.58, "spin_orbit_coupling_included": true, "bare_ionisation_energy_eV": 6.94, "bare_electron_affinity_eV": 1.25}, "fit": "2 cells of ZrO₂(100) on 1 of Sc₂S₃(001), with [01-1] along [110], in 38.3 Å² and 106 atoms; the film is strained by +2.7% and −0.2% in the plane and −1.2% along its normal", "values": {"valence_offset_eV": -1.88, "conduction_offset_eV": 1.88, "work_of_separation_J_per_m2": 1.53, "shortest_distance_across_A": 1.94, "interface_dipole_eV": -0.95, "alignment": "straddling (type I), with the lower conduction edge in Sc₂S₃ and the higher valence edge in Sc₂S₃"}, "standard_errors": {}, "definitions": {"valence_offset_eV": "The film's valence edge less the substrate's.", "conduction_offset_eV": "The film's conduction edge less the substrate's.", "work_of_separation_J_per_m2": "The energy to part the interface into two relaxed slabs, with the film still strained.", "shortest_distance_across_A": "The shortest distance between an atom of the substrate and one of the film.", "interface_dipole_eV": "How far joining raises the film's levels against the substrate's, from where a common vacuum level puts them."}, "search": ["the learned potential PET-MAD, with D3's dispersion, relaxed 32 placings, and has a work of separation of 1.65 J/m² for this one", "Sc₂S₃ ends, before relaxing and in one cell of its face, in ScS₂, Sc₂S₂ at 1.8 Å", "ZrO₂ ends, before relaxing and in one cell of its face, in ZrO₂, ZrO₂ at 1.8 Å"], "other_endings": [], "bonding": "shortest distance across 1.94 Å (O–Sc, the film's atom first); contacts within 1.17 times their covalent radii and 0.7 Å of both atoms' shortest: O–Sc 2.6 per nm² at 1.94 Å, Zr–S 5.2 per nm² at 2.58–2.66 Å", "structure": {"cell_A": [[6.371, 0.0, 0.0], [2.09, 6.018, 0.0], [0.0, 0.0, 53.76]], "symbols": "Sc S S Sc S S Sc S S Sc Sc S S Sc S S Sc S S Sc Sc S S Sc S S Sc S S Sc Sc S S Sc S S Sc S S Sc Zr O O Zr O O Zr O O Zr O O Zr O O Zr O O Zr O O Zr O O Zr O O Zr O O Zr O O Zr O O Zr O O Zr O O Zr O O Zr O O Zr O O Zr O O Zr O O Zr O O Zr O O Zr O O", "substrate_atoms": 40, "positions_from_the_learned_potential_A": [[4.23, 3.01, 7.0], [6.2, 4.43, 6.74], [2.26, 1.59, 6.74], [7.41, 3.01, 8.48], [5.28, 1.5, 8.61], [3.17, 4.52, 8.61], [3.18, 0.0, 8.51], [2.13, 1.57, 10.34], [6.33, 4.45, 10.34], [4.23, 3.01, 10.46], [7.42, 3.01, 12.22], [3.16, 4.45, 12.28], [5.3, 1.57, 12.28], [6.37, 0.0, 14.01], [6.38, 4.47, 14.06], [2.08, 1.55, 14.06], [4.23, 3.01, 14.12], [5.36, 1.48, 15.85], [3.1, 4.54, 15.85], [7.42, 3.01, 15.91], [6.37, 0.0, 17.73], [2.05, 1.53, 17.79], [6.41, 4.49, 17.79], [3.19, 0.0, 19.53], [3.13, 4.56, 19.58], [5.33, 1.46, 19.58], [1.04, 3.01, 19.63], [6.34, 4.58, 21.36], [2.12, 1.44, 21.36], [6.37, 0.0, 21.42], [5.28, 6.01, 23.26], [5.28, 1.45, 23.28], [3.18, 4.56, 23.27], [4.2, 3.0, 25.03], [2.18, 1.43, 25.14], [6.32, 4.51, 25.08], [0.03, 0.01, 25.07], [3.15, 4.52, 26.76], [5.25, 1.48, 26.8], [5.34, 5.85, 26.98], [3.2, 4.58, 46.71], [7.61, 5.44, 47.02], [1.13, 0.84, 46.99], [6.43, 4.61, 45.46], [2.1, 3.79, 45.2], [4.25, 5.32, 45.18], [3.49, 4.79, 43.28], [8.06, 5.77, 43.27], [1.7, 1.24, 43.43], [6.75, 4.84, 41.62], [2.27, 3.92, 41.62], [4.4, 5.43, 41.62], [3.54, 4.82, 39.84], [8.02, 5.74, 39.84], [1.67, 1.21, 39.84], [6.75, 4.84, 38.07], [2.27, 3.92, 38.07], [4.4, 5.43, 38.07], [3.54, 4.82, 36.29], [8.02, 5.74, 36.29], [1.67, 1.21, 36.29], [6.75, 4.84, 34.52], [2.27, 3.92, 34.52], [4.4, 5.43, 34.52], [3.51, 4.75, 32.8], [8.02, 5.73, 32.69], [1.6, 1.34, 32.67], [6.7, 4.79, 30.95], [2.27, 3.81, 31.07], [4.46, 5.35, 31.08], [3.48, 4.69, 29.4], [7.93, 5.48, 29.37], [1.39, 1.12, 29.26], [5.34, 1.57, 46.71], [3.38, 2.43, 47.02], [5.36, 3.84, 46.99], [2.2, 1.6, 45.46], [4.24, 0.78, 45.2], [6.39, 2.31, 45.18], [5.63, 1.79, 43.28], [3.83, 2.76, 43.27], [5.93, 4.24, 43.43], [2.52, 1.83, 41.62], [4.41, 0.91, 41.62], [6.54, 2.42, 41.62], [5.68, 1.81, 39.84], [3.79, 2.73, 39.84], [5.9, 4.22, 39.84], [2.52, 1.83, 38.07], [4.41, 0.91, 38.07], [6.54, 2.42, 38.07], [5.68, 1.81, 36.29], [3.79, 2.73, 36.29], [5.9, 4.22, 36.29], [2.52, 1.83, 34.52], [4.41, 0.91, 34.52], [6.54, 2.42, 34.52], [5.7, 1.84, 32.76], [3.83, 2.72, 32.84], [5.94, 4.19, 32.8], [2.52, 1.75, 30.82], [4.43, 0.87, 31.0], [6.32, 2.67, 30.84], [5.65, 1.48, 29.35], [3.87, 2.68, 29.35], [5.45, 5.04, 28.75]], "relaxed_positions_A": [[4.23, 3.01, 7.0], [6.2, 4.43, 6.74], [2.26, 1.59, 6.74], [7.41, 3.01, 8.48], [5.28, 1.5, 8.61], [3.17, 4.52, 8.61], [3.18, 0.0, 8.51], [2.13, 1.57, 10.34], [6.33, 4.45, 10.34], [4.23, 3.01, 10.46], [7.42, 3.01, 12.22], [3.16, 4.45, 12.28], [5.3, 1.57, 12.28], [6.37, 0.0, 14.01], [6.38, 4.47, 14.06], [2.08, 1.55, 14.06], [4.23, 3.01, 14.12], [5.36, 1.48, 15.85], [3.1, 4.54, 15.85], [7.42, 3.01, 15.91], [6.37, 0.0, 17.73], [2.05, 1.53, 17.79], [6.41, 4.49, 17.79], [3.19, 0.0, 19.53], [3.13, 4.56, 19.58], [5.33, 1.46, 19.58], [1.04, 3.01, 19.63], [6.34, 4.58, 21.36], [2.12, 1.44, 21.36], [6.37, 0.0, 21.42], [5.28, 6.01, 23.25], [5.28, 1.44, 23.28], [3.17, 4.56, 23.27], [4.19, 2.99, 25.02], [2.18, 1.42, 25.14], [6.31, 4.5, 25.08], [0.04, 0.0, 25.07], [3.14, 4.5, 26.78], [5.24, 1.48, 26.81], [5.35, 5.82, 26.98], [3.21, 4.59, 46.72], [7.61, 5.46, 47.03], [1.14, 0.85, 47.0], [6.44, 4.62, 45.46], [2.1, 3.8, 45.21], [4.26, 5.33, 45.19], [3.5, 4.81, 43.29], [8.07, 5.78, 43.27], [1.71, 1.25, 43.44], [6.76, 4.85, 41.63], [2.28, 3.93, 41.63], [4.4, 5.44, 41.63], [3.55, 4.83, 39.85], [8.03, 5.75, 39.85], [1.67, 1.23, 39.85], [6.76, 4.85, 38.07], [2.28, 3.93, 38.08], [4.4, 5.44, 38.07], [3.55, 4.83, 36.3], [8.03, 5.75, 36.3], [1.67, 1.23, 36.3], [6.76, 4.85, 34.52], [2.28, 3.93, 34.52], [4.4, 5.44, 34.52], [3.51, 4.76, 32.81], [8.02, 5.74, 32.71], [1.6, 1.35, 32.68], [6.7, 4.8, 30.96], [2.28, 3.83, 31.08], [4.47, 5.37, 31.09], [3.48, 4.7, 29.41], [7.93, 5.5, 29.38], [1.4, 1.12, 29.27], [5.35, 1.58, 46.72], [3.38, 2.45, 47.03], [5.37, 3.86, 47.0], [2.21, 1.61, 45.46], [4.24, 0.79, 45.21], [6.4, 2.32, 45.19], [5.64, 1.8, 43.29], [3.84, 2.78, 43.27], [5.94, 4.26, 43.44], [2.53, 1.84, 41.63], [4.42, 0.92, 41.63], [6.54, 2.43, 41.63], [5.69, 1.82, 39.85], [3.8, 2.74, 39.85], [5.9, 4.23, 39.85], [2.53, 1.84, 38.07], [4.42, 0.92, 38.08], [6.54, 2.43, 38.07], [5.69, 1.82, 36.3], [3.8, 2.74, 36.3], [5.9, 4.23, 36.3], [2.53, 1.84, 34.52], [4.42, 0.92, 34.52], [6.54, 2.43, 34.52], [5.71, 1.85, 32.76], [3.83, 2.73, 32.84], [5.94, 4.19, 32.8], [2.52, 1.76, 30.83], [4.44, 0.88, 31.02], [6.33, 2.68, 30.84], [5.66, 1.49, 29.35], [3.87, 2.69, 29.37], [5.45, 5.04, 28.76]], "largest_force_eV_per_A": 0.048}, "run_times": ["structure search with the learned potential PET-MAD and D3 (106 atoms): 220 s on 16 vCPUs (AMD EPYC).", "r²SCAN+rVV10 potentials and edges of a bulk crystal in our DFT code, 2 runs (6 to 20 atoms): 4 to 6 s each on 16 vCPUs (AMD EPYC).", "HSE06 band edges of a bulk crystal in our DFT code (20 atoms): 10 s on 60 vCPUs (AMD EPYC).", "HSE06 band edges of a bulk crystal in our DFT code (6 atoms): 6 s on 16 vCPUs (AMD EPYC).", "r²SCAN+rVV10 relaxation of a slab in our DFT code, 3 runs (40 to 106 atoms): 22 to 235 s each on 16 vCPUs (AMD EPYC, Intel Xeon).", "r²SCAN+rVV10 single point of a slab in our DFT code, 3 runs (40 to 106 atoms): 19 to 117 s each on 16 vCPUs (AMD EPYC, Intel Xeon)."]}